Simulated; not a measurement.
{"series": "Ordered monolayers: R–PO(OH)₂ → RPO₃H* + H*; bare Cu₂O(111); 1.61 molecules per nm²", "what_changes": "the tail", "about": "These values are gathered from the members' own records, and the series may have further members that aren't given here. A pair of members is compared in the methods that have both. The methods disagree on it if two put it in opposite orders, each by more than any stated margin, and it's otherwise too close to tell if one is within that margin. Signs are counted likewise. A percentage is null where the mean size is within the margin. Agreement between methods doesn't show that they're right.", "quantities": [{"quantity": "the energy of the equation, per molecule, in eV", "methods_and_checks": ["Plane-wave PAW DFT in VASP 6.6.1, at 0 K with no vibrations. rev-vdW-DF2 relaxed the structures, and r²SCAN+rVV10, optB88-vdW and BEEF-vdW are single points on those. These calculations missed our marks against measured monolayers, as their changes of work function are off by 69 to 87%, mostly too negative, and their energies are unchecked. A second, harder search of 55 random layers found a packing over 0.1 eV lower for 3 of them, by up to 0.3 eV (16%). It moved their changes of work function, which depend strongly on the packing, by about 0.14 eV (12%) on average, and by up to 1.6 eV."], "members": [{"member": "R = 1H,1H,2H,2H-perfluorohexyl", "note": "Protons moved as it relaxed. In each cell the molecules have given none to the face, where by the equation they give 1. The values are of the relaxed structure. One of the face's Cu has moved by 2.1 Å under the layer, and the values include that change of the face.", "rev-vdW-DF2": -2.57, "r²SCAN+rVV10": -2.85, "optB88-vdW": -2.93, "BEEF-vdW": -2.25}, {"member": "R = 1H,1H,2H,2H-perfluorodecyl", "note": "Protons moved as it relaxed. In each cell the molecules have given none to the face, where by the equation they give 1. The values are of the relaxed structure. One of the face's Cu has moved by 0.9 Å under the layer, and the values include that change of the face.", "rev-vdW-DF2": -2.68, "r²SCAN+rVV10": -3.03, "optB88-vdW": -3.23, "BEEF-vdW": -2.43}], "agreement": {"margin": 0.1, "all methods": {"on_each_member's_sign": {"agree": 2, "disagree": 0}, "on_each_pair's_order": {"agree": 1, "disagree": 0}}, "r²SCAN+rVV10 against rev-vdW-DF2": {"on_each_member's_sign": {"agree": 2, "disagree": 0}, "on_each_pair's_order": {"agree": 1, "disagree": 0}, "mean_difference": -0.315, "mean_absolute_difference_as_percent_of_the_mean_size": 12.0, "mean_absolute_difference_in_changes_between_members_as_percent_of_their_mean_size": 63.6}, "optB88-vdW against rev-vdW-DF2": {"on_each_member's_sign": {"agree": 2, "disagree": 0}, "on_each_pair's_order": {"agree": 1, "disagree": 0}, "mean_difference": -0.455, "mean_absolute_difference_as_percent_of_the_mean_size": 17.3, "mean_absolute_difference_in_changes_between_members_as_percent_of_their_mean_size": 172.7}, "BEEF-vdW against rev-vdW-DF2": {"on_each_member's_sign": {"agree": 2, "disagree": 0}, "on_each_pair's_order": {"agree": 1, "disagree": 0}, "mean_difference": 0.285, "mean_absolute_difference_as_percent_of_the_mean_size": 10.9, "mean_absolute_difference_in_changes_between_members_as_percent_of_their_mean_size": 63.6}}}, {"quantity": "the change of work function, in eV", "methods_and_checks": ["Plane-wave PAW DFT in VASP 6.6.1, at 0 K with no vibrations. rev-vdW-DF2 relaxed the structures, and r²SCAN+rVV10, optB88-vdW and BEEF-vdW are single points on those. These calculations missed our marks against measured monolayers, as their changes of work function are off by 69 to 87%, mostly too negative, and their energies are unchecked. A second, harder search of 55 random layers found a packing over 0.1 eV lower for 3 of them, by up to 0.3 eV (16%). It moved their changes of work function, which depend strongly on the packing, by about 0.14 eV (12%) on average, and by up to 1.6 eV."], "members": [{"member": "R = 1H,1H,2H,2H-perfluorohexyl", "note": "Protons moved as it relaxed. In each cell the molecules have given none to the face, where by the equation they give 1. The values are of the relaxed structure. One of the face's Cu has moved by 2.1 Å under the layer, and the values include that change of the face.", "rev-vdW-DF2": -0.79, "r²SCAN+rVV10": -0.8, "optB88-vdW": -0.79, "BEEF-vdW": -0.74}, {"member": "R = 1H,1H,2H,2H-perfluorodecyl", "note": "Protons moved as it relaxed. In each cell the molecules have given none to the face, where by the equation they give 1. The values are of the relaxed structure. One of the face's Cu has moved by 0.9 Å under the layer, and the values include that change of the face.", "rev-vdW-DF2": -1.1, "r²SCAN+rVV10": -1.12, "optB88-vdW": -1.11, "BEEF-vdW": -1.05}], "agreement": {"margin": 0.3, "all methods": {"on_each_member's_sign": {"agree": 2, "disagree": 0}, "on_each_pair's_order": {"agree": 1, "disagree": 0}}, "r²SCAN+rVV10 against rev-vdW-DF2": {"on_each_member's_sign": {"agree": 2, "disagree": 0}, "on_each_pair's_order": {"agree": 1, "disagree": 0}, "mean_difference": -0.015, "mean_absolute_difference_as_percent_of_the_mean_size": 1.6, "mean_absolute_difference_in_changes_between_members_as_percent_of_their_mean_size": 3.2}, "optB88-vdW against rev-vdW-DF2": {"on_each_member's_sign": {"agree": 2, "disagree": 0}, "on_each_pair's_order": {"agree": 1, "disagree": 0}, "mean_difference": -0.005, "mean_absolute_difference_as_percent_of_the_mean_size": 0.5, "mean_absolute_difference_in_changes_between_members_as_percent_of_their_mean_size": 3.2}, "BEEF-vdW against rev-vdW-DF2": {"on_each_member's_sign": {"agree": 2, "disagree": 0}, "on_each_pair's_order": {"agree": 1, "disagree": 0}, "mean_difference": 0.05, "mean_absolute_difference_as_percent_of_the_mean_size": 5.3, "mean_absolute_difference_in_changes_between_members_as_percent_of_their_mean_size": 0.0}}}]}